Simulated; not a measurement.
{"subject": "Diffusion of O along the coincidence interface of Ru(0001) with Ta-terminated WC-type TaN(0001)", "series": ["Solutes and the host's own atoms diffusing along the coincidence interface of Ru(0001) with Ta-terminated WC-type TaN(0001), in which the moving element changes", "Diffusion of O along interfaces of Ru (hcp), in which the liner or cap changes"], "method": "Plane-wave PAW r²SCAN, at a cutoff of 540 eV, with no spin–orbit coupling, zero-point energy, tunnelling or entropy. The periodic cell has 187 sites and one defect, 10.8 Å from its images. Its size is fixed, as are the atoms at its second interface, 13.0 Å away through the Ru and 10.9 Å on the other side. The perfect crystal's cell has 96 sites, and meshes that are about as dense. A learned potential proposed the defect's forms and the hops between them, some of several atoms at once, from 4.5 Å into the Ru, where heights are negative, to 1.0 Å beyond the interface. The guest wasn't tried on the sites of the TaN or inside that, where it may lie lower. An optimiser of ours then relaxed on r²SCAN's forces the forms that might be lowest, and the forms and saddles of the lowest routes, aiming at 0.03 eV/Å, on 4 k-points and with a Gaussian smearing of 0.25 eV. Those runs had no spin. Hops in which atoms pass from site to site in a ring round the cell were left out. Each relaxed hop was traced from end to end, in steps that move no atom by more than about 1 Å, so a short one may have no points but its ends and its top. No frequencies were calculated. Each energy is a single point on 25 k-points, with a search for lower electronic states, extrapolated from a smearing of 0.15 eV. There the program solves a few k-points and interpolates to the rest, and the search's trials take a coarser mesh. The other methods are such single points on r²SCAN's deciding structures, on 25 k-points, scaled to their own volume of Ru: PBEsol (510 eV, lengths × 0.9954) and RPBE (510 eV, lengths × 1.0116). Lengths, charges and moments are r²SCAN's. A route is a chain of hops that carries O on without end, at least partly along the named direction, and its migration barrier is its highest point over that defect's lowest form. Each activation energy counts from the lowest state in its own cell, so where the interface binds the mover it can have a higher one than the crystal and still carry more. An activation energy adds the cost of forming that defect from the lowest state of O in the same cell, with the host's atoms taken from or given to the perfect crystal. O was made to travel only as an interstitial.", "known_errors": "In random cases without a gap, a second search, twice as hard and on another potential, changed the easiest direction's value by 0.03 eV on average (2% of the mean value), and by over 0.1 eV in 4 of 32, and the other direction's by 0.02 eV on average (1% of the mean value), and by over 0.1 eV in 3 of 32. In tests, mostly of metals' grain boundaries, a new search in a cell of about twice the area changed the easiest direction's value by 0.15 eV on average (8% of the mean value), and by over 0.1 eV in 7 of 12, and the other direction's by 0.13 eV on average (6% of the mean value), and by over 0.1 eV in 3 of 11. One ordered boundary or interface at 0 K isn't a real one, which is more disordered and has many routes.", "lab_check": "This sort missed its lab check, of activation energies along wires' interfaces. Differences between liners or caps were off by 0.39 eV, or 128% of their measured size. Real liners and caps are often amorphous, and ours are crystals.", "clean_interface": {"method": "r²SCAN", "surface_cells_of_wire_and_partner": [16, 13], "angle_between_their_shortest_lattice_vectors_deg": 13.9, "wire_strain_percent": 0, "partner_principal_strains_percent": [2.2, 2.2], "wire_thickness_A": 13.0, "partner_thickness_A": 10.9, "wire_atoms_in_a_full_layer": 16, "wire_atoms_added_at_the_interface": 0, "wires_outer_layers": [{"atoms": 16, "spacing_from_the_partners_first_layer_A": 2.29}], "pairs_across_the_interface": {"Ru-N": {"shortest_A": 3.73}, "Ru-Ta": {"shortest_A": 2.5, "within_3.79_A": {"pairs_per_nm2": 53.3, "mean_A": 3.03}}}, "work_of_separation_J_m2": 5.61, "work_of_parting_one_layer_within_the_wire_J_m2": 4.87, "found_by": "learned potentials' searches over translations and the number of the wire's atoms, with the lowest forms relaxed in r²SCAN. The orientation and termination were chosen, and the interface was kept sharp."}, "in_the_perfect_crystal": [{"defect": "O on a site", "searched": {"PET-MAD": {"starts": 5, "forms": 1}, "r²SCAN": {"forms": 1}}, "forms": [{"form": "A", "O": {"neighbours_A": {"Ru": [1.97, 1.97, 1.97]}, "next_atom_beyond_those_A": 2.92, "Voronoi_volume_A3": 13.0, "from_the_nearest_Ru_site_A": 1.0, "Bader_charge_e": -0.89}, "over_the_lowest_form_eV": {"r²SCAN": 0.0}}], "lowest_form_over_the_lowest_state_of_O_here_eV": {"r²SCAN": 0.29, "PBEsol": 0.32, "RPBE": 0.17}}, {"defect": "O as an interstitial", "searched": {"PET-MAD": {"starts": 23, "forms": 2, "paths": 17}, "r²SCAN": {"forms": 2, "paths": 1, "further_tops_looked_at": 1}}, "forms": [{"form": "A", "O": {"neighbours_A": {"Ru": [1.87, 1.9, 1.91, 1.91]}, "next_atom_beyond_those_A": 2.8, "Voronoi_volume_A3": 9.8, "Bader_charge_e": -0.98}, "over_the_lowest_form_eV": {"r²SCAN": 0.0}}, {"form": "B", "O": {"neighbours_A": {"Ru": [1.97, 1.97, 1.97, 2.15, 2.15, 2.15]}, "next_atom_beyond_those_A": 3.27, "Voronoi_volume_A3": 8.8, "Bader_charge_e": -1.05}, "over_the_lowest_form_eV": {"r²SCAN": 0.46}}], "lowest_form_over_the_lowest_state_of_O_here_eV": {"r²SCAN": 0.0, "PBEsol": 0.0, "RPBE": 0.0}, "main_hops": [{"hop": 1, "between_forms": ["B", "B"], "atoms_that_move_A": [["O", 2.13]], "O_at_the_top": {"neighbours_A": {"Ru": [1.84, 1.84, 1.84]}, "next_atom_beyond_those_A": 2.68, "Voronoi_volume_A3": 9.6, "Bader_charge_e": -0.95}, "top_over_its_two_ends_eV": {"r²SCAN": [0.67, 0.67]}, "top_over_the_lowest_form_eV": {"r²SCAN": 1.13}}], "lowest_route_in_any_direction": {"hops_in_a_repeat": 2, "repeat_A": 4.26, "highest_hop": 1, "migration_barrier_eV": {"r²SCAN": 1.13, "PBEsol": 1.04, "RPBE": 0.99}}}], "at_the_interface": [{"defect": "O on a site", "searched": {"PET-MAD": {"starts": 28, "forms": 12}, "r²SCAN": {"forms": 2}}, "forms": [{"form": "A", "O": {"height_A": 0.02, "neighbours_A": {"Ta": [2.05, 2.06, 2.07], "Ru": [2.25, 2.49], "N": [2.61]}, "next_atom_beyond_those_A": 2.95, "Voronoi_volume_A3": 13.1, "from_the_nearest_Ru_site_A": 1.37, "Bader_charge_e": -1.23}, "over_the_lowest_form_eV": {"r²SCAN": 0.0}}], "lowest_form_over_the_lowest_state_of_O_here_eV": {"r²SCAN": 1.78, "PBEsol": 1.82, "RPBE": 1.64}}, {"defect": "O as an interstitial", "searched": {"PET-MAD": {"starts": 111, "forms": 44, "paths": 54}, "r²SCAN": {"forms": 8, "paths": 6, "further_tops_looked_at": 3}}, "forms": [{"form": "A", "O": {"height_A": 0.53, "neighbours_A": {"Ta": [2.05, 2.05, 2.05]}, "next_atom_beyond_those_A": 2.43, "Voronoi_volume_A3": 11.0, "Bader_charge_e": -1.25}, "over_the_lowest_form_eV": {"r²SCAN": 0.0}}, {"form": "B", "O": {"height_A": 0.67, "neighbours_A": {"Ta": [1.98, 1.99, 2.01], "Ru": [2.13]}, "next_atom_beyond_those_A": 2.59, "Voronoi_volume_A3": 10.4, "Bader_charge_e": -1.24}, "over_the_lowest_form_eV": {"r²SCAN": 0.3}}, {"form": "C", "O": {"height_A": 0.69, "neighbours_A": {"Ta": [1.96, 1.97, 1.99], "Ru": [2.12]}, "next_atom_beyond_those_A": 2.6, "Voronoi_volume_A3": 10.0, "Bader_charge_e": -1.25}, "over_the_lowest_form_eV": {"r²SCAN": 0.74}}, {"form": "D", "O": {"height_A": 0.34, "neighbours_A": {"Ru": [1.92], "Ta": [1.95, 1.98, 2.01]}, "next_atom_beyond_those_A": 2.4, "Voronoi_volume_A3": 10.1, "Bader_charge_e": -1.25}, "over_the_lowest_form_eV": {"r²SCAN": 1.32}}, {"form": "E", "O": {"height_A": 0.33, "neighbours_A": {"Ru": [1.92], "Ta": [1.96, 1.98, 2.0]}, "next_atom_beyond_those_A": 2.41, "Voronoi_volume_A3": 10.0, "Bader_charge_e": -1.25}, "over_the_lowest_form_eV": {"r²SCAN": 1.34}}], "lowest_form_over_the_lowest_state_of_O_here_eV": {"r²SCAN": 0.0, "PBEsol": 0.0, "RPBE": 0.0}, "main_hops": [{"hop": 1, "between_forms": ["B", "E"], "atoms_that_move_A": [["O", 1.69]], "O_at_the_top": {"height_A": 0.5, "neighbours_A": {"Ta": [1.91, 1.94, 2.36], "Ru": [1.97], "N": [2.39]}, "next_atom_beyond_those_A": 2.94, "Voronoi_volume_A3": 11.0, "Bader_charge_e": -1.24}, "top_over_its_two_ends_eV": {"r²SCAN": [1.62, 0.58]}, "top_over_the_lowest_form_eV": {"r²SCAN": 1.92}}, {"hop": 2, "between_forms": ["B", "D"], "atoms_that_move_A": [["O", 1.84]], "O_at_the_top": {"height_A": -0.02, "neighbours_A": {"Ta": [2.01, 2.04], "Ru": [2.04, 2.11, 2.14]}, "next_atom_beyond_those_A": 2.73, "Voronoi_volume_A3": 10.2, "Bader_charge_e": -1.23}, "top_over_its_two_ends_eV": {"r²SCAN": [1.68, 0.66]}, "top_over_the_lowest_form_eV": {"r²SCAN": 1.98}}, {"hop": 3, "between_forms": ["C", "D"], "atoms_that_move_A": [["O", 1.67]], "O_at_the_top": {"height_A": 0.54, "neighbours_A": {"Ta": [1.9, 1.92], "Ru": [1.97]}, "next_atom_beyond_those_A": 2.41, "Voronoi_volume_A3": 10.8, "Bader_charge_e": -1.24}, "top_over_its_two_ends_eV": {"r²SCAN": [1.32, 0.74]}, "top_over_the_lowest_form_eV": {"r²SCAN": 2.06}}, {"hop": 4, "between_forms": ["E", "C"], "atoms_that_move_A": [["O", 1.71]], "O_at_the_top": {"height_A": 0.31, "neighbours_A": {"Ta": [1.95, 1.98], "Ru": [2.01]}, "next_atom_beyond_those_A": 2.23, "Voronoi_volume_A3": 10.0, "Bader_charge_e": -1.23}, "top_over_its_two_ends_eV": {"r²SCAN": [0.82, 1.42]}, "top_over_the_lowest_form_eV": {"r²SCAN": 2.16}}], "lowest_route_along_[2-1-10]": {"hops_in_a_repeat": 8, "repeat_A": {"[2-1-10]": 5.41, "[01-10]": 9.37}, "highest_hop": 4, "migration_barrier_eV": {"r²SCAN": 2.16, "PBEsol": 1.97, "RPBE": 1.95}}, "lowest_route_along_[01-10]": {"hops_in_a_repeat": 8, "repeat_A": {"[2-1-10]": 5.41, "[01-10]": 9.37}, "highest_hop": 4, "migration_barrier_eV": {"r²SCAN": 2.16, "PBEsol": 1.97, "RPBE": 1.95}}}], "result": {"in the perfect crystal": {"carried_in_r²SCAN_by": "O as an interstitial", "activation_energy_eV": {"r²SCAN": 1.13, "PBEsol": 1.04, "RPBE": 0.99}}, "along [2-1-10]": {"carried_in_r²SCAN_by": "O as an interstitial", "activation_energy_eV": {"r²SCAN": 2.16, "PBEsol": 1.97, "RPBE": 1.95}}, "along [01-10]": {"carried_in_r²SCAN_by": "O as an interstitial", "activation_energy_eV": {"r²SCAN": 2.16, "PBEsol": 1.97, "RPBE": 1.95}}, "segregation_energy_eV_negative_if_bound": {"r²SCAN": -3.89, "PBEsol": -3.81, "RPBE": -3.61}, "easiest_top_over_the_lowest_state_in_the_perfect_crystal_eV": {"r²SCAN": -1.73, "PBEsol": -1.85, "RPBE": -1.67}, "easiest_direction_less_the_perfect_crystal_eV": {"r²SCAN": 1.03, "PBEsol": 0.93, "RPBE": 0.96}, "agreement": "The methods agree on the sign. In r²SCAN, PBEsol and RPBE the activation energy is higher along the interface. They span 0.10 eV, or 10% of the largest.", "with_the_segregation_energy_counted": {"about": "That difference plus the segregation energy is the change in the activation energy of the flux of O, while it's dilute and in equilibrium with the perfect crystal. A strongly bound one soon fills its sites, and then gains less.", "easiest_direction_less_the_perfect_crystal_eV": {"r²SCAN": -2.87, "PBEsol": -2.89, "RPBE": -2.65}, "agreement": "The methods agree on the sign. In r²SCAN, PBEsol and RPBE that flux has a lower activation energy along the interface. They span 0.24 eV, or 8% of the largest."}, "log10_rates": {"about": "The common logarithm of (kT/h) exp(−E/kT), per second, with that activation energy as E. The prefactor is assumed, and entropies and correlation are left out, so it may be off by a few powers of ten.", "at_100_C": {"easiest direction": {"r²SCAN": -16.3, "PBEsol": -13.7, "RPBE": -13.4, "spread": 2.9}, "perfect crystal": {"r²SCAN": -2.4, "PBEsol": -1.2, "RPBE": -0.5, "spread": 1.9}}, "at_400_C": {"easiest direction": {"r²SCAN": -3.0, "PBEsol": -1.6, "RPBE": -1.5, "spread": 1.5}, "perfect crystal": {"r²SCAN": 4.7, "PBEsol": 5.4, "RPBE": 5.7, "spread": 1.0}}}}, "structures": {"of": "O as an interstitial, at the interface, relaxed in r²SCAN", "cell_A": [[10.8172, 0.0, 0.0], [-5.4086, 9.368, 0.0], [-5.4086, 3.1227, 23.8692]], "interface_at_z_A": 11.93, "symbols": "Ru Ru Ru Ru Ru Ru Ru Ru Ru Ru Ru Ru Ru Ru Ru Ru N N N N N N N N N N N N N Ta Ta Ta Ta Ta Ta Ta Ta Ta Ta Ta Ta Ta Ru Ru Ru Ru Ru Ru Ru Ru Ru Ru Ru Ru Ru Ru Ru Ru Ru Ru Ru Ru Ru Ru Ru Ru Ru Ru Ru Ru Ru Ru Ru Ru Ru Ru Ru Ru Ru Ru Ru Ru Ru Ru Ru Ru Ru Ru Ru Ru Ru Ru Ru Ru Ru Ru Ru Ru Ru Ru Ru Ru Ru Ru Ru Ru Ru Ru Ru Ru Ru Ru Ru Ru Ru Ru Ru Ru Ru Ru Ru Ru Ta Ta Ta Ta Ta Ta Ta Ta Ta Ta Ta Ta Ta N N N N N N N N N N N N N Ta Ta Ta Ta Ta Ta Ta Ta Ta Ta Ta Ta Ta N N N N N N N N N N N N N Ta Ta Ta Ta Ta Ta Ta Ta Ta Ta Ta Ta Ta O", "lowest_form_A": [[-4.06, 8.63, 0.07], [-0.05, 1.54, 0.07], [-1.35, 3.87, 0.1], [-2.65, 6.15, 0.1], [-1.39, 8.6, 0.1], [2.66, 1.69, 0.11], [1.4, 4.0, 0.1], [-0.0, 6.24, 0.09], [1.24, 8.59, 0.1], [5.3, 1.58, 0.25], [4.12, 3.98, 0.25], [2.72, 6.27, 0.1], [4.09, 8.56, 0.07], [8.02, 1.46, 0.11], [6.79, 3.8, 0.25], [5.54, 6.21, 0.11], [-4.16, 4.31, 20.25], [-6.24, 6.51, 20.22], [3.75, 3.62, 20.25], [2.49, 8.67, 20.22], [1.67, 5.8, 20.26], [0.85, 2.87, 20.22], [0.4, 10.81, 20.25], [-0.45, 7.92, 20.26], [-1.23, 5.02, 20.26], [-7.48, 11.51, 20.22], [-2.53, 10.08, 20.22], [-3.35, 7.19, 20.22], [-5.41, 9.37, 20.2], [-2.44, 3.79, 21.71], [-4.62, 5.99, 21.71], [5.4, 3.12, 21.71], [-6.66, 8.22, 21.67], [3.34, 5.36, 21.71], [-2.89, 11.74, 21.71], [-8.73, 10.37, 21.71], [1.23, 7.56, 21.71], [0.52, 4.52, 21.71], [-5.78, 11.02, 21.67], [-0.91, 9.58, 21.71], [-1.76, 6.65, 21.71], [-3.8, 8.86, 21.67], [-5.41, 9.37, 2.24], [-1.38, 2.3, 2.25], [-2.7, 4.66, 2.27], [-4.04, 7.05, 2.26], [-2.73, 9.41, 2.25], [1.32, 2.35, 2.26], [-0.0, 4.68, 2.22], [-1.36, 7.03, 2.22], [-0.03, 9.36, 2.27], [4.02, 2.37, 2.32], [2.71, 4.7, 2.27], [1.36, 7.03, 2.22], [2.71, 9.34, 2.26], [6.75, 2.3, 2.32], [5.45, 4.7, 2.32], [4.1, 7.02, 2.25], [4.06, 8.58, 4.37], [8.11, 1.54, 4.38], [6.76, 3.89, 4.41], [5.42, 6.26, 4.38], [-4.06, 8.6, 4.37], [-0.01, 1.56, 4.37], [-1.36, 3.89, 4.36], [-2.7, 6.25, 4.36], [-1.36, 8.59, 4.36], [2.68, 1.57, 4.38], [1.34, 3.9, 4.36], [-0.0, 6.24, 4.34], [1.35, 8.58, 4.36], [5.4, 1.56, 4.4], [4.06, 3.91, 4.4], [2.71, 6.25, 4.36], [2.71, 9.35, 6.54], [6.76, 2.34, 6.54], [5.41, 4.69, 6.54], [4.07, 7.02, 6.53], [-5.41, 9.37, 6.53], [-1.37, 2.33, 6.53], [-2.71, 4.69, 6.52], [-4.06, 7.04, 6.54], [-2.71, 9.38, 6.53], [1.33, 2.34, 6.54], [-0.02, 4.67, 6.49], [-1.36, 7.04, 6.49], [0.01, 9.37, 6.52], [4.05, 2.34, 6.54], [2.7, 4.67, 6.52], [1.37, 7.02, 6.49], [4.08, 8.57, 8.66], [8.11, 1.53, 8.67], [6.76, 3.91, 8.66], [5.43, 6.26, 8.67], [-4.06, 8.62, 8.66], [-0.03, 1.55, 8.66], [-1.4, 3.89, 8.62], [-2.71, 6.28, 8.61], [-1.34, 8.63, 8.62], [2.68, 1.57, 8.67], [1.32, 3.88, 8.61], [-0.0, 6.24, 8.51], [1.38, 8.57, 8.61], [5.41, 1.55, 8.66], [4.04, 3.9, 8.66], [2.73, 6.21, 8.62], [2.72, 9.24, 10.86], [6.72, 2.36, 10.8], [5.41, 4.64, 10.8], [4.08, 6.94, 10.83], [-5.41, 9.37, 10.83], [-1.44, 2.36, 10.83], [-2.74, 4.76, 10.78], [-3.96, 7.1, 10.85], [-2.65, 9.43, 10.83], [1.24, 2.39, 10.86], [-0.07, 4.69, 10.6], [-1.32, 7.07, 10.6], [0.08, 9.35, 10.78], [4.09, 2.36, 10.8], [2.65, 4.62, 10.78], [1.37, 6.96, 10.6], [-2.46, 3.8, 13.09], [-4.66, 5.97, 13.08], [5.4, 3.12, 13.1], [-6.63, 8.21, 13.1], [3.34, 5.33, 13.09], [2.56, 2.35, 13.08], [2.09, 10.42, 13.08], [1.35, 7.66, 13.05], [0.55, 4.36, 13.05], [-5.8, 11.0, 13.1], [-0.89, 9.59, 13.09], [-1.91, 6.71, 13.05], [-3.8, 8.89, 13.1], [-4.17, 4.31, 14.55], [4.58, 6.51, 14.57], [3.75, 3.6, 14.55], [2.51, 8.68, 14.57], [1.7, 5.76, 14.54], [0.85, 2.85, 14.57], [0.41, 10.82, 14.55], [-0.44, 7.96, 14.54], [-1.27, 5.01, 14.54], [-2.06, 2.14, 14.57], [-2.52, 10.08, 14.57], [-3.37, 7.2, 14.57], [-5.41, 9.37, 14.6], [-2.5, 3.84, 15.96], [-4.58, 6.0, 15.96], [5.4, 3.12, 15.96], [-6.66, 8.17, 15.97], [3.32, 5.29, 15.96], [2.5, 2.4, 15.96], [2.08, 10.33, 15.96], [1.24, 7.45, 15.94], [0.42, 4.57, 15.94], [-5.82, 11.05, 15.97], [-0.84, 9.6, 15.96], [-1.67, 6.72, 15.94], [-3.75, 8.88, 15.97], [-4.16, 4.32, 17.4], [-6.24, 6.48, 17.4], [3.74, 3.61, 17.4], [2.48, 8.65, 17.39], [1.66, 5.77, 17.39], [0.84, 2.89, 17.39], [0.41, 10.81, 17.4], [-0.42, 7.92, 17.39], [-1.25, 5.04, 17.39], [-7.49, 11.53, 17.4], [-2.5, 10.09, 17.4], [-3.33, 7.19, 17.39], [-5.41, 9.37, 17.39], [-2.49, 3.84, 18.83], [-4.58, 6.0, 18.83], [5.4, 3.12, 18.84], [-6.66, 8.17, 18.82], [3.33, 5.29, 18.83], [-2.91, 11.78, 18.83], [-8.75, 10.33, 18.83], [1.24, 7.45, 18.83], [0.42, 4.57, 18.83], [-5.82, 11.05, 18.82], [-0.84, 9.6, 18.83], [-1.67, 6.72, 18.83], [-3.75, 8.88, 18.82], [-0.0, 6.24, 12.46]], "top_of_the_easiest_route_A": [[-4.06, 8.63, 0.07], [-0.05, 1.54, 0.07], [-1.35, 3.87, 0.1], [-2.65, 6.15, 0.1], [-1.39, 8.6, 0.1], [2.66, 1.69, 0.11], [1.4, 4.0, 0.1], [-0.0, 6.24, 0.09], [1.24, 8.59, 0.1], [5.3, 1.58, 0.25], [4.12, 3.98, 0.25], [2.72, 6.27, 0.1], [4.09, 8.56, 0.07], [8.02, 1.46, 0.11], [6.79, 3.8, 0.25], [5.54, 6.21, 0.11], [-4.16, 4.31, 20.25], [-6.24, 6.51, 20.22], [3.75, 3.62, 20.25], [2.49, 8.67, 20.22], [1.67, 5.8, 20.26], [0.85, 2.87, 20.22], [0.4, 10.81, 20.25], [-0.45, 7.92, 20.26], [-1.23, 5.02, 20.26], [-7.48, 11.51, 20.22], [-2.53, 10.08, 20.22], [-3.35, 7.19, 20.22], [-5.41, 9.37, 20.2], [-2.44, 3.79, 21.71], [-4.62, 5.99, 21.71], [5.4, 3.12, 21.71], [-6.66, 8.22, 21.67], [3.34, 5.36, 21.71], [-2.89, 11.74, 21.71], [-8.73, 10.37, 21.71], [1.23, 7.56, 21.71], [0.52, 4.52, 21.71], [-5.78, 11.02, 21.67], [-0.91, 9.58, 21.71], [-1.76, 6.65, 21.71], [-3.8, 8.86, 21.67], [-5.41, 9.35, 2.23], [-1.38, 2.29, 2.25], [-2.69, 4.65, 2.26], [-4.04, 7.03, 2.26], [-2.73, 9.39, 2.24], [1.32, 2.34, 2.26], [-0.0, 4.66, 2.22], [-1.36, 7.02, 2.22], [-0.03, 9.35, 2.26], [4.02, 2.36, 2.32], [2.71, 4.69, 2.27], [1.36, 7.02, 2.22], [2.71, 9.32, 2.26], [6.75, 2.28, 2.32], [5.45, 4.69, 2.32], [4.1, 7.01, 2.25], [4.06, 8.56, 4.37], [8.11, 1.52, 4.38], [6.76, 3.87, 4.4], [5.42, 6.23, 4.38], [-4.06, 8.57, 4.36], [-0.01, 1.54, 4.36], [-1.36, 3.87, 4.36], [-2.7, 6.22, 4.35], [-1.36, 8.56, 4.36], [2.68, 1.55, 4.37], [1.34, 3.88, 4.36], [0.0, 6.22, 4.34], [1.35, 8.55, 4.35], [5.4, 1.54, 4.4], [4.06, 3.89, 4.4], [2.71, 6.23, 4.36], [2.71, 9.32, 6.53], [6.76, 2.31, 6.53], [5.41, 4.66, 6.53], [4.07, 6.99, 6.53], [-5.42, 9.34, 6.51], [-1.37, 2.3, 6.53], [-2.71, 4.66, 6.51], [-4.05, 7.0, 6.52], [-2.71, 9.34, 6.51], [1.33, 2.31, 6.52], [-0.02, 4.64, 6.49], [-1.35, 7.0, 6.49], [0.02, 9.33, 6.5], [4.06, 2.31, 6.53], [2.69, 4.64, 6.52], [1.36, 6.98, 6.5], [4.07, 8.53, 8.65], [8.1, 1.48, 8.66], [6.75, 3.87, 8.65], [5.44, 6.22, 8.64], [-4.07, 8.56, 8.61], [-0.04, 1.51, 8.65], [-1.4, 3.85, 8.61], [-2.7, 6.23, 8.6], [-1.31, 8.56, 8.59], [2.68, 1.54, 8.62], [1.31, 3.84, 8.63], [0.0, 6.19, 8.57], [1.38, 8.51, 8.62], [5.42, 1.51, 8.65], [4.05, 3.86, 8.64], [2.73, 6.18, 8.62], [2.7, 9.2, 10.82], [6.72, 2.33, 10.8], [5.39, 4.6, 10.79], [4.11, 6.92, 10.81], [-5.44, 9.3, 10.82], [-1.46, 2.29, 10.81], [-2.76, 4.71, 10.75], [-3.96, 7.03, 10.81], [-2.66, 9.27, 10.63], [1.27, 2.37, 10.81], [-0.11, 4.64, 10.66], [-1.25, 7.05, 10.65], [0.08, 9.31, 10.78], [4.12, 2.34, 10.75], [2.68, 4.54, 10.76], [1.37, 6.83, 10.71], [-2.43, 3.8, 13.07], [-4.65, 5.95, 13.07], [5.4, 3.14, 13.09], [-6.68, 8.24, 13.09], [3.32, 5.46, 13.07], [2.57, 2.65, 13.17], [2.08, 10.39, 13.07], [1.2, 7.61, 13.08], [0.5, 4.61, 13.08], [-5.82, 11.05, 13.07], [-0.97, 9.64, 13.1], [-1.76, 6.67, 13.07], [-3.84, 8.69, 13.12], [-4.16, 4.32, 14.54], [4.57, 6.53, 14.57], [3.76, 3.67, 14.59], [2.49, 8.7, 14.56], [1.66, 5.85, 14.54], [0.86, 2.92, 14.56], [0.4, 10.82, 14.54], [-0.46, 7.96, 14.53], [-1.23, 5.05, 14.53], [-2.05, 2.16, 14.56], [-2.49, 10.11, 14.65], [-3.36, 7.18, 14.58], [-5.41, 9.37, 14.57], [-2.49, 3.85, 15.96], [-4.58, 6.01, 15.96], [5.41, 3.14, 15.97], [-6.67, 8.19, 15.96], [3.33, 5.33, 15.97], [2.5, 2.43, 15.99], [2.07, 10.35, 15.96], [1.23, 7.48, 15.96], [0.42, 4.6, 15.96], [-5.82, 11.07, 15.96], [-0.85, 9.63, 15.97], [-1.67, 6.73, 15.96], [-3.75, 8.9, 15.97], [-4.16, 4.33, 17.4], [-6.24, 6.5, 17.4], [3.75, 3.63, 17.41], [2.48, 8.66, 17.39], [1.66, 5.79, 17.4], [0.83, 2.9, 17.4], [0.41, 10.82, 17.4], [-0.43, 7.94, 17.4], [-1.25, 5.05, 17.39], [-7.49, 11.54, 17.39], [-2.5, 10.1, 17.4], [-3.33, 7.2, 17.4], [-5.41, 9.38, 17.39], [-2.49, 3.84, 18.83], [-4.58, 6.0, 18.83], [5.41, 3.13, 18.84], [-6.66, 8.18, 18.82], [3.33, 5.3, 18.83], [-2.91, 11.78, 18.84], [-8.75, 10.33, 18.83], [1.23, 7.46, 18.84], [0.42, 4.58, 18.84], [-5.82, 11.06, 18.82], [-0.84, 9.61, 18.84], [-1.67, 6.72, 18.84], [-3.75, 8.89, 18.82], [-3.18, 10.34, 12.24]]}, "run_times": ["search for forms and paths on the learned potential PET-MAD, 13 runs (96 to 188 atoms): 2 to 591 s each on 8 vCPUs (AMD EPYC, Intel Xeon).", "search for forms and paths on the learned potential PET-MAD (188 atoms): 2,154 s on 16 vCPUs (AMD EPYC).", "r²SCAN relaxations of forms, paths and saddles in the DFT code, 18 runs (187 to 188 atoms): 409 to 5,018 s each on 16 vCPUs (AMD EPYC, Intel Xeon).", "r²SCAN single point, with a search for lower electronic states, in the DFT code, 12 runs (97 to 188 atoms): 39 to 123 s each on one H100.", "PBEsol stresses of the perfect crystal, for its lattice, in the DFT code (2 atoms): 13 s on 16 vCPUs (AMD EPYC).", "PBEsol single point, with a search for lower electronic states, in the DFT code, 4 runs (187 to 188 atoms): 51 to 72 s each on one H100.", "RPBE stresses of the perfect crystal, for its lattice, in the DFT code (2 atoms): 13 s on 16 vCPUs (AMD EPYC).", "RPBE single point, with a search for lower electronic states, in the DFT code, 4 runs (187 to 188 atoms): 54 to 58 s each on one H100.", "r²SCAN relaxations of forms, paths and saddles in the DFT code, 4 runs (96 to 97 atoms): 68 to 627 s each on 8 vCPUs (AMD EPYC).", "r²SCAN single point, with a search for lower electronic states, in the DFT code, 2 runs (96 atoms): 357 s each on 16 vCPUs (AMD EPYC).", "PBEsol single point, with a search for lower electronic states, in the DFT code, 4 runs (96 to 97 atoms): 311 to 386 s each on 8 vCPUs (AMD EPYC).", "RPBE single point, with a search for lower electronic states, in the DFT code, 4 runs (96 to 97 atoms): 366 to 413 s each on 8 vCPUs (AMD EPYC).", "r²SCAN single point, with a search for lower electronic states, in the DFT code, 2 runs (97 atoms): 35 to 36 s each on one H200."]}